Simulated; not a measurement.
{"subject": "The ideal tensile strength of the Σ9 (221)[1-10] symmetric tilt boundary of Cu (fcc), with Te in place of Cu", "series": ["Tensile strength of the Σ9 (221)[1-10] symmetric tilt boundary of Cu (fcc) with guests, at 2.6 atoms per nm²", "Tensile strength of grain boundaries of Cu (fcc) with Te"], "method": "Plane-wave PAW DFT in VASP 6.6.1 (our patched build, which its runs name), at 0 K, without vibrations or spin–orbit coupling. A periodic bicrystal is stretched along its boundaries' normal, with its width held at the bulk's and no shear strain, and its atoms are relaxed at each step. The strength is the highest normal stress on that path. r²SCAN, PBEsol and RPBE each have a path of their own, on their own lattice and with their own random shaking. The cell is too small for a crack or a dislocation to start locally, so this is an ideal strength, far above a real one. The cell has 80 sites, is 5.1 Å across at its narrowest, and has two equivalent boundaries about 12 Å apart. Their starting form was proposed by a search on potentials, relaxed by DFT in our DFT code, and scaled to VASP's lattice. Strains count from that clean cell's height. Each boundary has one Te atom for every 0.39 nm², started at the site that was lowest for it in a wider cell, though another may be lower at this coverage. Whether so much would gather there isn't tested. A large guest's path starts compressed, and that of a small one on a site may start stretched. The clean boundary is pulled in the same cell, which may be wider than its smallest repeat, and so weaker. The steps are of 3% strain, until the stress has fallen by a fifth, or for three steps after its highest. A bicrystal goes on past such a fall while it has slid more than it has opened, and for up to six steps after its highest while its stress is rising again. Two more, of 1.5% and 0.75%, then start from the highest point so far, and from any earlier peak that it fell a fifth from. In a bicrystal they also start wherever a steep rise broke off, if it could have passed the highest stress by a tenth within them. Each step's start is shaken by 0.02 Å, and relaxed without symmetry, by an optimiser of ours, to 0.008 eV/Å, or until its stress is 30% under the highest. So a stress that is marked as not fully relaxed shows only where we stopped, and might have fallen to nothing. No test for saddles follows, and the highest point usually lies slightly past an instability. The datasets are Cu and Te, the cutoff is 450 eV, and the Gaussian smearing is 0.15 eV. The bicrystal's mesh is 6×4×1. Stresses are corrected for the basis's own (Pulay) stress, which was found from the bulk's energies, and is +0.9 GPa in r²SCAN. The k-points that are listed for the lattice's runs are counted before the crystal's symmetry reduced them. The paths have no spin.", "known_errors": "In our tests, other shaking and a finer k-mesh changed 15 strengths of six boundaries by a median 2%, but one by over 10% (Cu with Bi), and moved Cu's stresses before the peak by up to 9% of its strength, and Al's by about 5%. Merely rerunning an Ir boundary that rearranges changed its strength by up to 12%. Doubling the cell's narrow side lowered the strength of Mo's Σ5 (310) by 11%, and made the Σ3 (111) of Mo and W give way sooner too, but didn't change that of NiAl's Σ5 (310). A second code, our DFT code, with the unstretched cell's height and shear relaxed, gave seven r²SCAN strengths from 5% lower to 0.5% higher. ", "lab_check": "This sort passed its lab check, of the sign of a guest's effect in metals, but with no margin. By the median of two or three boundaries, r²SCAN had the right sign for 36 of 37 pairs of guest and metal that mechanical tests find embrittled, and for 4 of 6 that they find strengthened. Three of those six changes are within 2% of zero, and it wrongly has Th weaken Ir by about 30%. Two more pairs had too few values. Most of the measurements are loose, and the strengths' sizes are unchecked.", "doubts": ["Some of these results are doubtful; see the notes after them."], "the_clean_boundary": {"strain_percent_and_stress_GPa": {"r²SCAN": [[0.0, -0.2], [3.0, 5.7], [6.0, 10.1], [9.0, 13.5], [10.5, 14.8], [11.25, 15.4], [12.0, 12.2], [15.0, 13.1], [18.0, 12.0, "not fully relaxed"]], "PBEsol": [[0.0, 0.0], [3.0, 6.1], [6.0, 10.5], [9.0, 14.0], [12.0, 16.6], [12.75, 12.5], [13.5, 12.8], [15.0, 13.8], [18.0, 12.2], [21.0, 11.0, "not fully relaxed"]], "RPBE": [[0.0, -0.2], [3.0, 4.2], [6.0, 7.5], [9.0, 10.1], [12.0, 11.9], [12.75, 8.9], [13.5, 9.0], [15.0, 9.7], [18.0, 8.2, "not fully relaxed"], [21.0, 8.1, "not fully relaxed"]]}, "strength_GPa": {"r²SCAN": 15.4, "PBEsol": 16.6, "RPBE": 11.9}, "r²SCAN_at_the_highest_stress": {"mean_sideways_stress_GPa": 8.6, "shear_stress_on_the_plane_GPa": 0.0}, "r²SCAN_structures": {"most_stretched_bond": {"atoms": "Cu–Cu", "length_A": {"at_0_percent": 2.45, "at_the_highest_stress": 2.84}, "its_nearer_atom_from_a_boundary_A": 0.5}, "roomiest_hole": {"at_0_percent": {"radius_to_the_nearest_nucleus_A": 1.9, "that_atom's_first_distance_from_a_boundary_A": 1}, "at_the_highest_stress": {"radius_to_the_nearest_nucleus_A": 2.2, "that_atom's_first_distance_from_a_boundary_A": 1}, "at_18_percent_not_fully_relaxed": {"radius_to_the_nearest_nucleus_A": 2.8, "that_atom's_first_distance_from_a_boundary_A": 1}}, "largest_sideways_slip_between_neighbours_A": {"at_the_highest_stress": 0.1, "at_18_percent_not_fully_relaxed": 1.9}}}, "the_boundary_with_Te": {"strain_percent_and_stress_GPa": {"r²SCAN": [[0.0, -6.5], [3.0, 0.0], [6.0, 5.1], [9.0, 8.8], [10.5, 9.7], [11.25, 9.8], [12.0, 7.7, "not fully relaxed"], [15.0, 9.1], [18.0, 10.3], [18.75, 10.4], [19.5, 6.5, "not fully relaxed"], [21.0, 7.0, "not fully relaxed"]], "PBEsol": [[0.0, -6.1], [3.0, 0.5], [6.0, 5.7], [9.0, 9.7], [10.5, 11.0], [11.25, 11.3], [12.0, 9.1], [15.0, 10.9], [16.5, 11.0], [17.25, 7.4, "not fully relaxed"], [18.0, 6.4, "not fully relaxed"], [21.0, 7.8, "not fully relaxed"], [24.0, 7.4, "not fully relaxed"]], "RPBE": [[0.0, -4.9], [3.0, 0.0], [6.0, 3.9], [9.0, 6.7], [12.0, 7.7], [12.75, 6.2], [13.5, 6.4], [15.0, 6.9], [18.0, 7.2], [21.0, 4.9, "not fully relaxed"]]}, "last_stress_before_it_first_gave_way_GPa": {"r²SCAN": 9.8}, "strength_GPa": {"r²SCAN": 10.4, "PBEsol": 11.3, "RPBE": 7.7}, "r²SCAN_at_the_highest_stress": {"mean_sideways_stress_GPa": 9.2, "shear_stress_on_the_plane_GPa": 0.5}, "r²SCAN_structures": {"most_stretched_bond": {"atoms": "Cu–Cu", "length_A": {"at_0_percent": 2.45, "at_the_highest_stress": 4.37}, "its_nearer_atom_from_a_boundary_A": 0.5}, "roomiest_hole": {"at_0_percent": {"radius_to_the_nearest_nucleus_A": 2.0, "that_atom's_first_distance_from_a_boundary_A": 1}, "at_the_highest_stress": {"radius_to_the_nearest_nucleus_A": 2.6, "that_atom's_first_distance_from_a_boundary_A": 2}, "at_21_percent_not_fully_relaxed": {"radius_to_the_nearest_nucleus_A": 3.0, "that_atom's_first_distance_from_a_boundary_A": 0}}, "largest_sideways_slip_between_neighbours_A": {"at_the_highest_stress": 1.6, "at_21_percent_not_fully_relaxed": 1.9}}}, "result": {"strength_GPa": {"r²SCAN": 10.4, "PBEsol": 11.3, "RPBE": 7.7}, "change_from_the_clean_boundary_percent": {"r²SCAN": -32.1, "PBEsol": -31.9, "RPBE": -35.3}, "agreement": "The methods span 32% of the highest strength. In r²SCAN, PBEsol and RPBE it's weaker than the clean boundary. In r²SCAN a boundary rearranged before its highest stress, so that comparison is less sure."}, "structure": {"about": "The bicrystal at its highest stress, relaxed in r²SCAN, in Cartesian Å. Its boundaries began near 0.5 and 0.0 of its height.", "cell": [[5.067, 0.0, 0.0], [2.533, 7.6, 0.0], [0.0, 0.0, 28.969]], "atoms": ["Cu 1.28 2.92 1.91", "Cu 5.08 5.11 2.28", "Cu 6.36 7.09 3.27", "Cu 5.07 1.65 3.83", "Cu 6.33 3.82 4.31", "Cu 5.07 5.88 5.07", "Cu 1.26 0.40 5.70", "Cu 5.07 2.53 6.27", "Cu 6.33 4.64 6.89", "Cu 5.06 6.75 7.56", "Cu 1.26 1.25 8.19", "Cu 5.06 3.38 8.76", "Cu 6.31 5.50 9.41", "Cu 5.05 7.57 10.11", "Cu 1.25 2.13 10.64", "Cu 5.03 4.27 11.24", "Cu 6.33 6.31 12.15", "Cu 5.05 0.87 12.56", "Cu 5.11 6.99 14.75", "Cu 6.37 5.55 16.54", "Cu 5.14 3.09 16.83", "Cu 1.29 0.47 16.83", "Cu 5.09 6.53 18.56", "Cu 1.32 4.15 18.75", "Cu 5.09 1.63 18.89", "Cu 6.36 7.59 20.55", "Cu 5.09 5.16 20.74", "Cu 1.28 2.73 20.91", "Cu 5.08 1.08 22.55", "Cu 6.34 6.22 22.73", "Cu 5.08 3.80 22.92", "Cu 1.27 2.18 24.56", "Cu 5.05 -0.34 24.70", "Cu 6.32 4.86 24.91", "Cu 5.07 3.33 26.64", "Cu 1.23 0.71 26.63", "Cu 5.06 5.92 26.89", "Cu 6.34 4.56 28.79", "Cu 2.70 0.78 1.49", "Cu 3.80 2.98 1.97", "Cu 2.54 5.08 2.31", "Cu 3.83 7.12 3.22", "Cu 2.54 1.65 3.82", "Cu 3.81 3.82 4.35", "Cu 2.54 5.89 5.04", "Cu 3.80 0.41 5.71", "Cu 2.53 2.53 6.26", "Cu 3.79 4.64 6.90", "Cu 2.52 6.75 7.57", "Cu 3.79 1.25 8.20", "Cu 2.52 3.38 8.75", "Cu 3.79 5.51 9.39", "Cu 2.52 7.57 10.15", "Cu 3.79 2.13 10.64", "Cu 2.50 4.30 11.18", "Cu 3.77 6.28 12.16", "Cu 2.53 0.80 12.49", "Cu 3.60 3.01 12.96", "Cu 2.55 6.84 14.66", "Cu 3.84 5.48 16.56", "Cu 2.62 3.09 16.84", "Cu 3.82 0.50 16.91", "Cu 2.57 6.54 18.54", "Cu 3.85 4.10 18.74", "Cu 2.56 1.62 18.92", "Cu 3.82 7.60 20.53", "Cu 2.57 5.19 20.73", "Cu 3.82 2.73 20.92", "Cu 2.55 1.08 22.53", "Cu 3.81 6.25 22.71", "Cu 2.54 3.82 22.90", "Cu 3.81 2.18 24.54", "Cu 2.52 -0.30 24.71", "Cu 3.80 4.88 24.89", "Cu 2.53 3.31 26.55", "Cu 3.75 0.71 26.61", "Cu 2.52 5.87 26.91", "Cu 3.78 4.43 28.72", "Te 1.47 2.14 14.61", "Te 4.90 1.64 -0.13"]}, "notes_on_the_results": {"doubts": ["In r²SCAN, the boundary with Te has a step that didn't converge, so its highest stress is less sure.", "In r²SCAN, the boundary with Te gave way in part before its highest stress, so that is a rearranged structure's, and may depend much on the steps and the shaking."]}, "run_times": ["r²SCAN stresses of the perfect crystal, for its lattice, in VASP (1 atoms): 138 s on 16 vCPUs (AMD EPYC).", "PBEsol stresses of the perfect crystal, for its lattice, in VASP (1 atoms): 50 s on 16 vCPUs (AMD EPYC).", "RPBE stresses of the perfect crystal, for its lattice, in VASP (1 atoms): 86 s on 16 vCPUs (AMD EPYC).", "r²SCAN relaxation in VASP, 21 runs (80 atoms): 3,857 to 29,923 s each on 32 vCPUs (AMD EPYC, Intel Xeon).", "PBEsol relaxation in VASP, 23 runs (80 atoms): 1,415 to 15,191 s each on 32 vCPUs (AMD EPYC, Intel Xeon).", "RPBE relaxation in VASP, 20 runs (80 atoms): 1,489 to 20,824 s each on 32 vCPUs (AMD EPYC, Intel Xeon)."]}